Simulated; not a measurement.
{"formula": "Li3La3InSi2", "space_group": "P-62m", "property": "Bader charges", "method": {"name": "r²SCAN, with Bader's analysis of the density", "program": "our DFT code", "known_error": "In our tests on over 100 crystals, our DFT code's and VASP's mean charges of an element differed by 0.01 e in the median, and by about 0.3 e at most, in perchlorates, where our DFT code's match a calculation with all the electrons."}, "notes": ["A Bader charge is not an oxidation state: in a salt it's usually smaller, and in an alloy it also counts how the atoms share the space.", "Our own script averages the atoms' charges, and gives any maximum of the density on a bond between two like atoms of a non-metal or metalloid to those atoms.", "Electrons between the atoms, as in an electride, count as an atom's unless the density has a maximum there."], "structure": {"cell": {"a": 7.707, "c": 4.379}, "sites": [["Li", "3f", 0.2533, 0, 0], ["La", "3g", 0.5668, 0, 0.5], ["In", "1b", 0, 0, 0.5], ["Si", "2c", "1/3", "2/3", 0]], "relaxed_in": "r²SCAN", "starting_structure": "a guess, made by putting other elements into another crystal's structure, and relaxing or resizing it with learned potentials"}, "values": {"mean_charges_e": {"Li": 0.85, "La": 1.35, "In": -2.26, "Si": -2.17}, "mean_basin_volumes_Å3": {"Li": 4.1, "La": 26.1, "In": 55.3, "Si": 39.7}}, "ground_state": {"method": "r²SCAN", "program": "our DFT code", "energy_above_hull_meV_per_atom": 0, "magnetic_order": "none"}, "run_times": {"this_property": ["Our DFT code, r²SCAN single point with Bader charges (9 atoms, 539 k-points): 16 s on 4 vCPUs (AMD EPYC)."]}}